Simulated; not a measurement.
{"material": "P6₃/mmc BaAgSb(0001) on F-43m AlAs(111)A", "family": "junctions of semiconductors and insulators", "design": {"substrate": "AlAs", "film": "BaAgSb", "fit": 1}, "method": "One abrupt interface between two stoichiometric slabs in vacuum, at 0 K, with the film strained to the substrate. Indices are on the axes of each space group's standard setting. Each crystal was relaxed beforehand in r²SCAN+rVV10 in VASP. The learned potential PET-MAD ranked its faces and endings, and with D3 chose the arrangement, and but for magnetic metals and some other magnets set the film's thinning and inner displacements and each slab's far face, which DFT holds as they are. r²SCAN+rVV10 in our DFT code (PAW, 480 eV, dipole correction) relaxed up to 6 Å on each side of the interface, and the same atoms of each slab alone, for up to three pairs of endings. The values are those of the pair with the highest work of separation less the cost of its two cuts, which is the potential's less what the bare slabs gain in DFT. Band edges are those of the unstrained bulk crystals in HSE06, plus any spin–orbit shift from r²SCAN in VASP, lined up by the atoms' potentials in each slab's middle, and followed to the interface along any field there.", "check_against_measurements": {"summary": "The valence offsets were compared with published measurements on 103 pairs, whatever face was measured, and the conduction offsets on 40, many of them derived from measured gaps. They were 0.91 and 0.93 eV off (root mean square). Half of the valence offsets were within 0.38 eV, but 19 missed by over 1 eV, and the worst by 3.9 eV. Sorted afterwards, those with a face that is said to be made neutral by a partly filled plane, or with a warning of a field, did no better than predicting no change, and those with a gap of over 6 eV were about 1.2 eV off. The work and the dipole are unchecked. About a fifth of the library was added after this comparison: most of its magnets, ordered alloys and semimetals, every crystal of over 24 atoms, and those with Pr, Nd or a noble gas.", "properties": {"valence offset": {"bar": "missed, with a mean error in a change of 0.92 eV, against a bar of 0.35 and 1.76 for predicting no change", "least_change_taken_as_resolved": "0.95 eV"}, "conduction offset": {"bar": "missed, with a mean error in a change of 0.70 eV, against a bar of 0.35 and 1.42 for predicting no change", "least_change_taken_as_resolved": "0.95 eV"}}}, "known_limit": "Our DFT code often warns that a k-mesh, which is shifted off Γ, lacks the crystal's symmetry. For 107 bulk crystals with that warning, the HSE06 gaps were within 0.1 eV of VASP's. Its effect on the slabs is untested.", "warnings": ["Nothing tests how far the two crystals would react in time, or whether this interface could be grown. Other faces, endings or oxygen contents can give very different values."], "caution": "Some of these results are doubtful; see the notes after them.", "substrate": {"formula": "AlAs", "space_group": "F-43m", "lattice_lengths_A": [5.667, 5.667, 5.667], "face": "(111)A", "cells_in_the_ending": 4, "outer_planes_before_relaxing": "Al₃, As₄ at 0.8 Å", "on_the_relaxed_bare_face": "each element's outermost atom lies at a depth of 0.0 Å for Al and 0.0 Å for As", "hse06_gap_eV": 1.98, "r2scan_rvv10_gap_without_spin_orbit_coupling_eV": 1.76, "spin_orbit_coupling_included": true, "bare_ionisation_energy_eV": 5.02, "bare_electron_affinity_eV": 3.04}, "film": {"formula": "BaAgSb", "space_group": "P6_3/mmc", "lattice_lengths_A": [4.844, 4.844, 9.208], "face": "(0001)", "cells_in_the_ending": 2, "outer_planes_before_relaxing": "Ba, Ag₂Sb₂ at 2.3 Å", "on_the_relaxed_bare_face": "each element's outermost atom lies at a depth of 0.0 Å for Ba, 1.8 Å for Sb and 1.8 Å for Ag", "note": "The lattice lengths are the unstrained crystal's, and the bare levels the strained film's.", "hse06_gap_eV": 0.35, "r2scan_rvv10_gap_without_spin_orbit_coupling_eV": 0.26, "spin_orbit_coupling_included": true, "bare_ionisation_energy_eV": 1.65, "bare_electron_affinity_eV": 1.3}, "fit": "6 cells of BaAgSb(0001) on 8 of AlAs(111)A, with [01-10] along [10-1], in 111.3 Å² and 202 atoms; the film is strained by −4.5% and −4.5% in the plane and +4.3% along its normal", "values": {"valence_offset_eV": 1.53, "conduction_offset_eV": -0.1, "work_of_separation_J_per_m2": 0.6, "shortest_distance_across_A": 3.2, "interface_dipole_eV": -1.84, "alignment": "between types I and II, as the two conduction edges are nearly level"}, "standard_errors": {}, "definitions": {"valence_offset_eV": "The film's valence edge less the substrate's.", "conduction_offset_eV": "The film's conduction edge less the substrate's.", "work_of_separation_J_per_m2": "The energy to part the interface into two relaxed slabs, with the film still strained.", "shortest_distance_across_A": "The shortest distance between an atom of the substrate and one of the film.", "interface_dipole_eV": "How far joining raises the film's levels against the substrate's, from where a common vacuum level puts them."}, "search": ["the learned potential PET-MAD, with D3's dispersion, relaxed 32 placings of 2 pairs of endings, and has a work of separation of 0.70 J/m² for this one", "AlAs(111)A is made neutral by a partly filled outer plane, and ends, before relaxing and in 4 cells of its face, in Al₃, As₄ at 0.8 Å", "BaAgSb(0001) is made neutral by a partly filled outer plane, and ends, before relaxing and in 2 cells of its face, in Ba, Ag₂Sb₂ at 2.3 Å"], "other_endings": ["in the same DFT with AlAs ending in As, Al₄ at 2.5 Å, which ranks 0.14 J/m² behind: valence offset +1.64 eV, conduction offset +0.02 eV, dipole −2.75 eV and work of separation 0.62 J/m², with a bare ionisation energy of 6.04 eV for AlAs and Ba–As nearest across (its joined cell's furthest atom, of As, moved 2.40 Å; less sure, for a field in a slab, next to no gap in the joined cell, states deep in a bare slab's gap, a rearranged joined cell and a rearranged bare slab)"], "bonding": "shortest distance across 3.20 Å (Ba–As, the film's atom first); contacts within 1.17 times their covalent radii and 0.7 Å of both atoms' shortest: Ba–As 6.3 per nm² at 3.20–3.73 Å, Ba–Al 3.6 per nm² at 3.57–3.90 Å", "structure": {"cell_A": [[8.015, 0.0, 0.0], [0.0, 13.882, 0.0], [0.0, 0.0, 60.48]], "symbols": "Al As As As As Al Al Al Al As As As As Al Al Al Al As As As As Al Al Al Al As As As As Al Al Al Al As As As As Al Al Al Al As As As As Al Al Al Al As As As As Al Al Al Al As As As As Al Al Al Al As As As As Al Al Al Al As As As As Al Al Al Al As As As As Al Al Al Al As As As As Al Al Al Al As As As As Al Al Al Al As As As As Al Al Al Ba Ag Sb Ag Sb Ba Ba Ag Sb Ag Sb Ba Ba Ag Sb Ag Sb Ba Ba Ag Sb Ag Sb Ba Ba Ag Sb Ag Sb Ba Ba Ag Sb Ag Sb Ba Ba Ag Sb Ag Sb Ba Ba Ag Sb Ag Sb Ba Ba Ag Sb Ag Sb Ba Ba Ag Sb Ag Sb Ba Ba Ag Sb Ag Sb Ba Ba Ag Sb Ag Sb Ba Ba Ag Sb Ag Sb Ba Ba Ag Sb Ag Sb Ba Ba Ag Sb Ag Sb Ba", "substrate_atoms": 112, "positions_from_the_learned_potential_A": [[8.01, 4.64, 6.81], [4.01, 2.32, 7.57], [6.1, 5.73, 7.81], [8.01, 2.43, 7.8], [1.9, 5.73, 7.8], [8.01, 0.01, 8.31], [2.15, 3.39, 8.69], [4.01, 0.18, 8.69], [5.86, 3.38, 8.69], [6.01, 3.47, 11.12], [4.01, 0.01, 11.12], [2.01, 3.47, 11.11], [0.0, 0.0, 10.88], [2.0, 1.16, 11.86], [4.01, 4.63, 11.86], [6.01, 1.16, 11.86], [0.0, 4.63, 11.86], [0.0, 4.63, 14.32], [6.01, 1.16, 14.32], [4.01, 4.63, 14.32], [2.0, 1.16, 14.32], [4.01, 2.31, 15.14], [6.01, 5.78, 15.14], [0.0, 2.31, 15.14], [2.0, 5.78, 15.14], [2.0, 5.78, 17.59], [0.0, 2.31, 17.59], [6.01, 5.78, 17.59], [4.01, 2.31, 17.59], [6.01, 3.47, 18.41], [4.01, 0.0, 18.41], [2.0, 3.47, 18.41], [0.0, 0.0, 18.41], [0.0, 0.0, 20.86], [2.0, 3.47, 20.86], [4.01, 0.0, 20.86], [6.01, 3.47, 20.86], [0.0, 4.63, 21.68], [6.01, 1.16, 21.68], [4.01, 4.63, 21.68], [2.0, 1.16, 21.68], [2.0, 1.15, 24.14], [4.01, 4.63, 24.16], [6.02, 1.16, 24.14], [0.0, 4.62, 24.19], [2.02, 5.79, 25.02], [0.01, 2.29, 24.99], [5.99, 5.78, 25.03], [4.01, 2.3, 24.9], [4.02, 2.28, 27.43], [5.8, 5.91, 27.58], [0.03, 2.16, 27.52], [2.23, 5.94, 27.57], [1.95, 3.58, 27.36], [8.01, 6.74, 27.17], [6.11, 3.55, 27.36], [4.0, 11.58, 6.81], [8.01, 9.26, 7.57], [2.1, 12.67, 7.81], [4.01, 9.37, 7.8], [5.91, 12.67, 7.8], [4.0, 6.95, 8.31], [6.16, 10.33, 8.69], [8.01, 7.12, 8.69], [1.85, 10.33, 8.69], [2.0, 10.41, 11.12], [0.0, 6.95, 11.12], [6.02, 10.41, 11.11], [4.01, 6.94, 10.88], [6.01, 8.1, 11.86], [0.0, 11.57, 11.86], [2.0, 8.1, 11.86], [4.01, 11.57, 11.86], [4.01, 11.57, 14.32], [2.0, 8.1, 14.32], [0.0, 11.57, 14.32], [6.01, 8.1, 14.32], [0.0, 9.25, 15.14], [2.0, 12.72, 15.14], [4.01, 9.25, 15.14], [6.01, 12.72, 15.14], [6.01, 12.72, 17.59], [4.01, 9.25, 17.59], [2.0, 12.72, 17.59], [8.01, 9.25, 17.59], [2.0, 10.41, 18.41], [0.0, 6.94, 18.41], [6.01, 10.41, 18.41], [4.01, 6.94, 18.41], [4.01, 6.94, 20.86], [6.01, 10.41, 20.86], [0.0, 6.94, 20.86], [2.0, 10.41, 20.86], [4.01, 11.57, 21.68], [2.0, 8.1, 21.68], [0.0, 11.57, 21.68], [6.01, 8.1, 21.68], [5.99, 8.07, 24.14], [8.01, 11.59, 24.12], [2.03, 8.08, 24.14], [4.01, 11.56, 24.18], [6.02, 12.74, 24.97], [4.02, 9.23, 25.03], [1.99, 12.73, 24.96], [8.01, 9.26, 24.76], [0.01, 9.25, 27.23], [1.83, 12.78, 27.46], [4.03, 8.91, 27.55], [6.2, 12.81, 27.47], [5.81, 10.46, 27.42], [4.01, 13.7, 27.57], [2.23, 10.44, 27.33], [4.2, 11.46, 53.67], [5.33, 13.78, 51.46], [6.65, 2.21, 51.39], [1.25, 11.46, 51.78], [2.62, 13.77, 51.84], [3.91, 11.47, 49.21], [0.02, 13.78, 49.22], [6.64, 2.21, 46.82], [5.3, 13.78, 46.82], [2.63, 13.78, 46.82], [1.3, 11.47, 46.82], [3.97, 11.47, 44.42], [7.97, 13.78, 44.42], [5.3, 13.78, 42.02], [6.64, 2.21, 42.02], [1.3, 11.47, 42.02], [2.63, 13.78, 42.02], [3.97, 11.47, 39.62], [7.97, 13.78, 39.62], [6.64, 2.21, 37.22], [5.3, 13.78, 37.22], [2.63, 13.78, 37.22], [1.3, 11.47, 37.22], [4.02, 11.51, 34.77], [7.94, 13.79, 34.73], [5.27, 13.78, 32.2], [6.63, 2.22, 32.28], [1.33, 11.48, 32.46], [2.64, 13.79, 32.49], [0.04, 13.8, 30.04], [4.2, 2.21, 53.67], [5.33, 4.53, 51.46], [6.65, 6.84, 51.39], [1.25, 2.2, 51.78], [2.62, 4.52, 51.84], [3.91, 2.21, 49.21], [0.02, 4.52, 49.22], [6.64, 6.84, 46.82], [5.3, 4.53, 46.82], [2.63, 4.53, 46.82], [1.3, 2.21, 46.82], [3.97, 2.21, 44.42], [7.97, 4.53, 44.42], [5.3, 4.53, 42.02], [6.64, 6.84, 42.02], [1.3, 2.21, 42.02], [2.63, 4.53, 42.02], [3.97, 2.21, 39.62], [7.97, 4.53, 39.62], [6.64, 6.84, 37.22], [5.3, 4.53, 37.22], [2.63, 4.53, 37.22], [1.3, 2.21, 37.22], [4.0, 2.2, 34.74], [7.94, 4.49, 34.79], [5.25, 4.52, 32.26], [6.62, 6.82, 32.47], [1.31, 2.21, 32.4], [2.62, 4.51, 32.54], [0.04, 4.63, 30.2], [4.2, 6.84, 53.67], [5.33, 9.15, 51.46], [6.65, 11.47, 51.39], [1.25, 6.83, 51.78], [2.62, 9.15, 51.84], [3.91, 6.84, 49.21], [0.02, 9.15, 49.22], [6.64, 11.47, 46.82], [5.3, 9.15, 46.82], [2.63, 9.15, 46.82], [1.3, 6.84, 46.82], [3.97, 6.84, 44.42], [7.97, 9.15, 44.42], [5.3, 9.15, 42.02], [6.64, 11.47, 42.02], [1.3, 6.84, 42.02], [2.63, 9.15, 42.02], [3.97, 6.84, 39.62], [7.97, 9.15, 39.62], [6.64, 11.47, 37.22], [5.3, 9.15, 37.22], [2.63, 9.15, 37.22], [1.3, 6.84, 37.22], [4.0, 6.81, 34.81], [7.92, 9.18, 34.82], [5.26, 9.15, 32.33], [6.63, 11.47, 32.3], [1.33, 6.83, 32.59], [2.64, 9.16, 32.72], [0.13, 9.06, 30.44]], "relaxed_positions_A": [[8.01, 4.64, 6.81], [4.01, 2.32, 7.57], [6.1, 5.73, 7.81], [8.01, 2.43, 7.8], [1.9, 5.73, 7.8], [8.01, 0.01, 8.31], [2.15, 3.39, 8.69], [4.01, 0.18, 8.69], [5.86, 3.38, 8.69], [6.01, 3.47, 11.12], [4.01, 0.01, 11.12], [2.01, 3.47, 11.11], [0.0, 0.0, 10.88], [2.0, 1.16, 11.86], [4.01, 4.63, 11.86], [6.01, 1.16, 11.86], [0.0, 4.63, 11.86], [0.0, 4.63, 14.32], [6.01, 1.16, 14.32], [4.01, 4.63, 14.32], [2.0, 1.16, 14.32], [4.01, 2.31, 15.14], [6.01, 5.78, 15.14], [0.0, 2.31, 15.14], [2.0, 5.78, 15.14], [2.0, 5.78, 17.59], [0.0, 2.31, 17.59], [6.01, 5.78, 17.59], [4.01, 2.31, 17.59], [6.01, 3.47, 18.41], [4.01, 0.0, 18.41], [2.0, 3.47, 18.41], [0.0, 0.0, 18.41], [0.0, 0.0, 20.86], [2.0, 3.47, 20.86], [4.01, 0.0, 20.86], [6.01, 3.47, 20.86], [0.0, 4.63, 21.68], [6.01, 1.16, 21.68], [4.01, 4.63, 21.68], [2.0, 1.16, 21.68], [2.0, 1.17, 24.13], [4.0, 4.65, 24.15], [6.02, 1.17, 24.13], [-0.0, 4.63, 24.17], [2.0, 5.79, 25.07], [0.0, 2.31, 25.01], [6.01, 5.78, 25.07], [4.01, 2.33, 24.93], [4.01, 2.3, 27.47], [5.78, 5.93, 27.58], [0.02, 2.16, 27.51], [2.22, 5.95, 27.58], [1.95, 3.59, 27.35], [8.0, 6.79, 27.2], [6.09, 3.57, 27.37], [4.0, 11.58, 6.81], [8.01, 9.26, 7.57], [2.1, 12.67, 7.81], [4.01, 9.37, 7.8], [5.91, 12.67, 7.8], [4.0, 6.95, 8.31], [6.16, 10.33, 8.69], [8.01, 7.12, 8.69], [1.85, 10.33, 8.69], [2.0, 10.41, 11.12], [0.0, 6.95, 11.12], [6.02, 10.41, 11.11], [4.01, 6.94, 10.88], [6.01, 8.1, 11.86], [0.0, 11.57, 11.86], [2.0, 8.1, 11.86], [4.01, 11.57, 11.86], [4.01, 11.57, 14.32], [2.0, 8.1, 14.32], [0.0, 11.57, 14.32], [6.01, 8.1, 14.32], [0.0, 9.25, 15.14], [2.0, 12.72, 15.14], [4.01, 9.25, 15.14], [6.01, 12.72, 15.14], [6.01, 12.72, 17.59], [4.01, 9.25, 17.59], [2.0, 12.72, 17.59], [8.01, 9.25, 17.59], [2.0, 10.41, 18.41], [0.0, 6.94, 18.41], [6.01, 10.41, 18.41], [4.01, 6.94, 18.41], [4.01, 6.94, 20.86], [6.01, 10.41, 20.86], [0.0, 6.94, 20.86], [2.0, 10.41, 20.86], [4.01, 11.57, 21.68], [2.0, 8.1, 21.68], [0.0, 11.57, 21.68], [6.01, 8.1, 21.68], [5.98, 8.07, 24.13], [8.01, 11.59, 24.11], [2.03, 8.08, 24.13], [4.01, 11.56, 24.15], [6.02, 12.75, 24.96], [4.01, 9.24, 25.02], [2.0, 12.74, 24.94], [8.01, 9.25, 24.8], [-0.02, 9.29, 27.27], [1.81, 12.82, 27.42], [4.01, 8.95, 27.51], [6.2, 12.84, 27.44], [5.82, 10.49, 27.54], [4.0, 13.73, 27.62], [2.18, 10.47, 27.41], [4.2, 11.45, 53.7], [5.34, 13.77, 51.48], [6.65, 2.2, 51.41], [1.25, 11.44, 51.81], [2.62, 13.76, 51.87], [3.92, 11.45, 49.23], [0.03, 13.77, 49.24], [6.65, 2.2, 46.84], [5.31, 13.77, 46.84], [2.64, 13.77, 46.84], [1.3, 11.45, 46.84], [3.97, 11.45, 44.44], [7.98, 13.77, 44.44], [5.31, 13.77, 42.04], [6.65, 2.2, 42.04], [1.3, 11.45, 42.04], [2.64, 13.77, 42.04], [3.97, 11.45, 39.64], [7.98, 13.77, 39.64], [6.65, 2.2, 37.24], [5.31, 13.77, 37.24], [2.64, 13.77, 37.24], [1.3, 11.45, 37.24], [4.03, 11.5, 34.81], [7.96, 13.77, 34.79], [5.28, 13.77, 32.2], [6.63, 2.21, 32.3], [1.32, 11.46, 32.48], [2.66, 13.77, 32.45], [0.05, 13.81, 30.06], [4.2, 2.2, 53.7], [5.34, 4.51, 51.48], [6.65, 6.83, 51.41], [1.25, 2.19, 51.81], [2.62, 4.51, 51.87], [3.92, 2.2, 49.23], [0.03, 4.51, 49.24], [6.65, 6.83, 46.84], [5.31, 4.51, 46.84], [2.64, 4.51, 46.84], [1.3, 2.2, 46.84], [3.97, 2.2, 44.44], [7.98, 4.51, 44.44], [5.31, 4.51, 42.04], [6.65, 6.83, 42.04], [1.3, 2.2, 42.04], [2.64, 4.51, 42.04], [3.97, 2.2, 39.64], [7.98, 4.51, 39.64], [6.65, 6.83, 37.24], [5.31, 4.51, 37.24], [2.64, 4.51, 37.24], [1.3, 2.2, 37.24], [4.0, 2.19, 34.78], [7.95, 4.49, 34.83], [5.26, 4.51, 32.24], [6.62, 6.82, 32.46], [1.3, 2.19, 32.43], [2.65, 4.5, 32.52], [0.06, 4.6, 30.2], [4.2, 6.82, 53.7], [5.34, 9.14, 51.48], [6.65, 11.46, 51.41], [1.25, 6.82, 51.81], [2.62, 9.13, 51.87], [3.92, 6.83, 49.23], [0.03, 9.14, 49.24], [6.65, 11.45, 46.84], [5.31, 9.14, 46.84], [2.64, 9.14, 46.84], [1.3, 6.83, 46.84], [3.97, 6.83, 44.44], [7.98, 9.14, 44.44], [5.31, 9.14, 42.04], [6.65, 11.45, 42.04], [1.3, 6.83, 42.04], [2.64, 9.14, 42.04], [3.97, 6.83, 39.64], [7.98, 9.14, 39.64], [6.65, 11.45, 37.24], [5.31, 9.14, 37.24], [2.64, 9.14, 37.24], [1.3, 6.83, 37.24], [4.02, 6.8, 34.85], [7.93, 9.16, 34.87], [5.26, 9.13, 32.26], [6.63, 11.45, 32.25], [1.32, 6.81, 32.63], [2.67, 9.14, 32.76], [0.22, 9.02, 30.45]], "largest_force_eV_per_A": 0.051}, "notes_on_the_results": {"warnings": ["The slab of AlAs carries a field, by which its levels are put 0.13 eV lower at the interface than in its middle. The values are less sure for that.", "AlAs's bare levels, and so the dipole, are those of its partly filled plane, and may be far from a real surface's. So may the line-up, where the crystals hardly bond.", "In the slab of BaAgSb, the elements' potentials have shifted from the bulk's by amounts that differ by 0.30 eV, and their mean places its edges.", "Alone, the slab of BaAgSb has states deep in its gap, as a face that isn't fully reconstructed does. Its bare levels, the dipole and the work may therefore be far from a real surface's, and so may the line-up where the crystals hardly bond.", "The joined cell has next to no gap in r²SCAN, so the offsets depend on how the states there are filled."]}, "run_times": ["structure search with the learned potential PET-MAD and D3 (202 atoms): 416 s on 16 vCPUs (AMD EPYC).", "r²SCAN+rVV10 potentials and edges of a bulk crystal in our DFT code, 2 runs (2 to 6 atoms): 4 to 6 s each on 16 vCPUs (AMD EPYC).", "HSE06 band edges of a bulk crystal in our DFT code, 2 runs (2 to 6 atoms): 6 to 11 s each on 16 vCPUs (AMD EPYC).", "r²SCAN+rVV10 relaxation of a slab in our DFT code, 2 runs (90 to 202 atoms): 732 to 23,097 s each on 16 vCPUs (AMD EPYC, Intel Xeon).", "r²SCAN+rVV10 single point of a slab in our DFT code, 2 runs (202 atoms): 2,016 to 7,593 s each on 60 vCPUs (Intel Xeon).", "r²SCAN+rVV10 relaxation of a slab in our DFT code, 2 runs (112 atoms): 88 to 109 s each on 16 vCPUs (AMD EPYC).", "r²SCAN+rVV10 single point of a slab in our DFT code, 2 runs (112 atoms): 77 to 132 s each on 16 vCPUs (AMD EPYC, Intel Xeon).", "r²SCAN+rVV10 single point of a slab in our DFT code (90 atoms): 1,002 s on 16 vCPUs (Intel Xeon).", "r²SCAN+rVV10 relaxation of a slab in our DFT code (202 atoms): 2,928 s on 60 vCPUs (Intel Xeon)."]}